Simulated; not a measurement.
{"material": "Pm-3m TmIn₃(100) on I-43d Bi₄Si₃O₁₂(100)", "family": "metals on semiconductors and insulators", "design": {"substrate": "Bi4Si3O12", "film": "TmIn3", "fit": 1}, "method": "One abrupt interface between two stoichiometric slabs in vacuum, at 0 K, with the film strained to the substrate. Indices are on the axes of each space group's standard setting. Each crystal was relaxed beforehand in r²SCAN+rVV10 in VASP. The learned potential PET-MAD ranked its faces and endings, and with D3 chose the arrangement, and but for magnetic metals and some other magnets set the film's thinning and inner displacements and each slab's far face, which DFT holds as they are. r²SCAN+rVV10 in our DFT code (PAW, 480 eV, dipole correction) relaxed up to 6 Å on each side of the interface, and the same atoms of each slab alone, for up to three pairs of endings. The values are those of the pair with the highest work of separation less the cost of its two cuts, which is the potential's less what the bare slabs gain in DFT. Band edges are those of the unstrained bulk crystals in HSE06, plus any spin–orbit shift, lined up by the atoms' potentials in each slab's middle, and followed to the interface along any field there. The spin–orbit shifts of Bi₄Si₃O₁₂ are HSE06's own, on that build. They're how far the whole zone's edges move, against the mean potential, when the coupling is turned on.", "check_against_measurements": {"summary": "The barriers were compared with published measurements on 249 pairs, whatever face was measured and with a pair's two barriers related by its measured gap, and were 0.45 eV off for electrons and 0.53 for holes (root mean square), with the largest misses on wide gaps. Their differences between two substrates under one metal beat predicting none, though for electrons only narrowly without the gaps of over 5 eV, but those between two metals on one substrate didn't: they were 0.44 eV off against 0.38, though 70% of those measured at 0.2 eV or more had the right sign. The works were compared with those of 62 pairs, mostly from liquid drops on ceramics or glass and then raised by 28% (the median by which the solid metals' calculated surface energies exceed their liquids' measured surface tensions), and were 0.76 J/m² too high on average, most of all on nitrides, SiC and diamond, and their differences were worse than predicting none (1.04 against 0.54 J/m²). The dipole is unchecked. Where two metals' barriers were calculated to differ by 0.65 eV or more, the measured difference was typically a third of that, so a ranking of metals is the calculation's, and may not hold in real contacts. The 25 electron barriers that were calculated at 0.6 eV or less, with 1.5 eV or more for holes, were 0.5 eV too low on average. About a fifth of the library was added after this comparison: most of its magnets, ordered alloys and semimetals, every crystal of over 24 atoms, and those with Pr, Nd or a noble gas. Eleven electron barriers with those metals, seven of them Cr's, were then 0.77 eV off, or 0.43 without Cr on BN, which was 2.2 eV too low. Three more were stopped unfinished.", "properties": {"electron barrier": {"bar": "missed, with an error in a change of substrate of 0.63 eV, against a bar of 0.40 and 1.31 for predicting no change", "least_change_taken_as_resolved": "0.65 eV"}, "hole barrier": {"bar": "missed, with an error in a change of substrate of 0.80 eV, against a bar of 0.40 and 1.71 for predicting no change", "least_change_taken_as_resolved": "0.8 eV"}}, "failed": {"a barrier's change between two metals on one substrate": "an error of 0.44 eV, against a bar of 0.40 and 0.38 for predicting no change", "work of separation": "an error in a change of 1.04 J/m², against a bar of 0.45 and 0.54 for predicting no change"}}, "known_limit": "Against measurements of liquid metals on crystals with a gap, this method's works of separation did worse than predicting no change. They are those of ideal, clean faces, and can be many times the measured ones, above all on diamond, SiC and nitrides. Where our DFT code holds a lanthanide's 4f shell in the core, it uses pslibrary's PAW files with an added f projector. That projector was set by agreement with VASP, so a repeat in VASP isn't wholly independent.", "warnings": ["The 4f electrons of Tm are held in the core, as for a trivalent atom, by pslibrary's PAW files with an added f projector that was set by agreement with VASP.", "Only those faces of Bi₄Si₃O₁₂ that have small cells were tried, so it may have one of lower energy.", "Nothing tests how far the two crystals would react in time, or whether this interface could be grown. Other faces, endings or oxygen contents can give very different values."], "caution": "Some of these results are doubtful; see the notes after them.", "substrate": {"formula": "Bi4Si3O12", "space_group": "I-43d", "lattice_lengths_A": [10.239, 10.239, 10.239], "face": "(100)", "cells_in_the_ending": 1, "outer_planes_before_relaxing": "O, O at 0.6 Å, Si at 1.2 Å, O₃ at 1.7 Å (the cut goes through a plane of Si₂, and leaves it partly filled, with Si)", "on_the_relaxed_bare_face": "each element's outermost atom lies at a depth of 0.0 Å for O, 1.2 Å for Si and 1.4 Å for Bi", "hse06_gap_eV": 4.69, "r2scan_rvv10_gap_without_spin_orbit_coupling_eV": 4.54, "spin_orbit_coupling_included": true, "bare_ionisation_energy_eV": 7.4, "bare_electron_affinity_eV": 2.71}, "film": {"formula": "TmIn3", "space_group": "Pm-3m", "lattice_lengths_A": [4.554, 4.554, 4.554], "face": "(100)", "cells_in_the_ending": 1, "outer_planes_before_relaxing": "TmIn, In₂ at 2.3 Å", "on_the_relaxed_bare_face": "each element's outermost atom lies at a depth of 0.0 Å for In and 0.2 Å for Tm", "note": "The lattice lengths are the unstrained crystal's, and the bare levels the strained film's.", "bare_work_function_eV": 3.69}, "fit": "5 cells of TmIn₃(100) on 1 of Bi₄Si₃O₁₂(100), with [02-1] along [001], in 104.8 Å² and 212 atoms; the film is strained by +0.5% and +0.5% in the plane and −0.4% along its normal", "values": {"electron_barrier_eV": 2.11, "hole_barrier_eV": 2.59, "work_of_separation_J_per_m2": 2.37, "shortest_distance_across_A": 1.99, "interface_dipole_eV": -1.12}, "standard_errors": {}, "definitions": {"electron_barrier_eV": "The substrate's conduction edge less the Fermi level.", "hole_barrier_eV": "The Fermi level less the substrate's valence edge.", "work_of_separation_J_per_m2": "The energy to part the interface into two relaxed slabs, with the film still strained.", "shortest_distance_across_A": "The shortest distance between an atom of the substrate and one of the film.", "interface_dipole_eV": "How far joining raises the film's levels against the substrate's, from where a common vacuum level puts them."}, "search": ["the learned potential PET-MAD, with D3's dispersion, relaxed 32 placings of 2 pairs of endings, and has a work of separation of 2.08 J/m² for this one", "Bi₄Si₃O₁₂ ends, before relaxing and in one cell of its face, in O, O at 0.6 Å, Si at 1.2 Å, O₃ at 1.7 Å (the cut goes through a plane of Si₂, and leaves it partly filled, with Si)", "TmIn₃ ends, before relaxing and in one cell of its face, in TmIn, In₂ at 2.3 Å", "the potential has no spin, and was given Y in place of Tm"], "other_endings": ["in the same DFT with TmIn₃ ending in In₂, TmIn at 2.3 Å, which ranks 1.50 J/m² behind: electron barrier 1.61 eV, hole barrier 3.08 eV, dipole +0.02 eV and work of separation 0.87 J/m², with a bare work function of 4.34 eV for TmIn₃ and In–O nearest across (its joined cell's furthest atom, of Bi, moved 1.09 Å; less sure, for a rearranged bare slab)"], "bonding": "shortest distance across 1.99 Å (Tm–O, the film's atom first); contacts within 1.17 times their covalent radii and 0.7 Å of both atoms' shortest: Tm–O 11.4 per nm² at 1.99–2.51 Å, In–Bi 3.8 per nm² at 3.05–3.36 Å", "structure": {"cell_A": [[10.239, 0.0, 0.0], [0.0, 10.239, 0.0], [0.0, 0.0, 48.0]], "symbols": "O O Si O O O Bi Bi O Si O O Bi Bi O O O O Si Si O O O O Bi Bi O O Si O O Bi Bi O O O O Si Si O O O O Bi Bi O O Si O O Bi Bi O O O O Si Si O O O O Bi Bi O O Si O O Bi Bi O O O O Si Si O O O O Bi Bi O O Si O O Bi Bi O O O O Si Si O O O O Bi Bi O O Si O O Bi Bi O O O O Si Si O O O O Bi Bi O O Si O O Bi Bi O O O O Si Si O O O O Bi Bi O O Si O Bi Bi O O O Si O O In In Tm In In In Tm In In In Tm In In In Tm In In In Tm In In In Tm In In In Tm In In In Tm In In In Tm In In In Tm In In In Tm In In In Tm In In In Tm In In In Tm In In In Tm In", "substrate_atoms": 152, "positions_from_the_learned_potential_A": [[3.49, 2.33, 6.63], [5.06, 0.03, 6.67], [4.61, 1.43, 7.33], [4.05, 5.01, 7.78], [1.18, 4.82, 7.9], [3.74, 0.78, 8.64], [1.82, 2.1, 8.15], [3.84, 8.92, 7.9], [5.82, 2.28, 8.09], [2.65, 5.07, 8.58], [5.63, 8.19, 8.54], [9.8, 1.55, 8.53], [9.57, 5.41, 9.27], [5.77, 4.24, 8.89], [7.5, 6.41, 9.22], [8.19, 3.72, 8.89], [2.71, 3.66, 9.53], [2.65, 6.43, 9.45], [9.01, 2.44, 9.57], [6.51, 7.58, 9.74], [1.73, 1.22, 10.33], [3.14, 9.02, 10.16], [7.3, 8.87, 10.43], [8.12, 1.49, 10.56], [9.4, 9.43, 10.64], [5.98, 0.85, 10.58], [10.0, 3.43, 10.55], [5.53, 6.95, 10.91], [2.54, 0.01, 11.04], [5.63, 3.02, 11.02], [9.67, 7.29, 11.07], [1.87, 3.36, 11.54], [3.34, 6.97, 11.37], [3.84, 4.78, 11.81], [1.18, 5.47, 11.68], [1.36, 9.54, 11.96], [3.79, 0.63, 11.91], [0.01, 6.4, 12.31], [5.08, 3.88, 12.31], [8.9, 9.62, 12.69], [6.46, 0.61, 12.69], [9.02, 5.5, 12.92], [6.34, 4.73, 12.92], [6.85, 6.85, 13.13], [8.51, 3.39, 13.13], [0.61, 7.29, 13.52], [4.51, 2.95, 13.52], [7.68, 0.0, 13.58], [0.39, 3.17, 13.65], [4.73, 7.06, 13.65], [4.29, 0.83, 14.04], [0.83, 9.41, 14.04], [2.17, 1.34, 14.25], [2.95, 8.9, 14.25], [7.06, 9.02, 14.48], [8.29, 1.22, 14.48], [3.84, 7.68, 14.86], [1.28, 2.56, 14.86], [7.06, 6.34, 15.25], [8.29, 3.9, 15.25], [2.17, 3.78, 15.48], [2.95, 6.46, 15.48], [4.29, 4.29, 15.69], [0.83, 5.95, 15.69], [4.73, 8.29, 16.08], [0.39, 1.95, 16.08], [7.68, 5.12, 16.14], [0.61, 8.06, 16.21], [4.51, 2.17, 16.21], [6.85, 8.51, 16.6], [8.51, 1.73, 16.6], [9.02, 9.85, 16.81], [6.34, 0.39, 16.81], [6.46, 4.51, 17.04], [8.9, 5.73, 17.04], [5.12, 1.28, 17.42], [10.24, 8.96, 17.42], [3.78, 4.51, 17.81], [1.34, 5.73, 17.81], [3.9, 0.39, 18.04], [1.22, 9.85, 18.04], [1.73, 1.73, 18.25], [3.39, 8.51, 18.25], [5.73, 2.17, 18.64], [9.62, 8.06, 18.64], [2.56, 5.12, 18.7], [5.5, 8.29, 18.77], [9.85, 1.95, 18.77], [9.41, 5.95, 19.15], [5.95, 4.29, 19.15], [7.29, 6.46, 19.37], [8.06, 3.78, 19.37], [1.95, 3.9, 19.6], [3.17, 6.34, 19.6], [8.96, 2.56, 19.98], [6.4, 7.68, 19.98], [1.95, 1.22, 20.37], [3.17, 9.02, 20.37], [7.29, 8.9, 20.6], [8.06, 1.34, 20.6], [9.41, 9.41, 20.81], [5.95, 0.83, 20.81], [9.85, 3.17, 21.2], [5.5, 7.06, 21.2], [2.56, 0.0, 21.26], [5.73, 2.95, 21.33], [9.62, 7.29, 21.33], [1.73, 3.39, 21.71], [3.39, 6.85, 21.71], [3.9, 4.73, 21.93], [1.22, 5.5, 21.93], [1.34, 9.65, 22.16], [3.78, 0.6, 22.18], [0.01, 6.42, 22.52], [5.13, 3.85, 22.55], [8.89, 9.53, 22.94], [6.48, 0.66, 22.94], [9.1, 5.54, 23.3], [6.39, 4.73, 23.11], [6.81, 6.82, 23.58], [8.47, 3.39, 23.39], [0.76, 7.35, 23.63], [4.53, 2.97, 23.75], [7.67, 10.2, 23.8], [0.28, 3.31, 24.14], [4.69, 6.98, 24.16], [4.26, 0.97, 24.24], [0.82, 9.45, 24.24], [2.14, 1.47, 24.43], [2.97, 8.95, 24.57], [6.98, 9.04, 24.71], [8.39, 1.15, 24.68], [3.86, 7.79, 25.26], [1.29, 2.61, 25.23], [7.26, 6.25, 25.66], [7.91, 3.65, 25.65], [2.1, 3.84, 25.89], [2.92, 6.82, 26.25], [4.31, 2.29, 27.58], [1.03, 5.75, 25.47], [4.73, 8.45, 26.52], [0.5, 1.8, 26.45], [7.97, 5.07, 26.46], [0.25, 7.96, 26.19], [6.89, 8.84, 26.99], [8.16, 1.64, 26.81], [9.73, 9.96, 27.93], [7.43, 4.94, 28.04], [9.56, 5.33, 26.89], [0.36, 8.58, 27.64], [1.88, 9.12, 28.01], [10.05, 7.64, 28.85], [1.06, 3.51, 41.37], [8.23, 4.53, 41.37], [0.04, 5.55, 38.9], [9.25, 2.48, 39.03], [1.06, 3.51, 36.64], [8.23, 4.53, 36.64], [0.08, 5.57, 34.29], [9.26, 2.55, 34.41], [1.12, 3.49, 31.78], [8.29, 4.31, 32.01], [9.46, 5.58, 29.07], [9.19, 2.46, 29.83], [3.11, 9.65, 41.37], [0.04, 0.43, 41.37], [2.08, 1.46, 38.9], [1.06, 8.63, 39.03], [3.11, 9.65, 36.64], [0.04, 0.44, 36.64], [2.14, 1.45, 34.29], [1.06, 8.64, 34.56], [3.54, 10.03, 31.62], [10.17, 0.83, 32.06], [1.35, 1.1, 28.25], [1.12, 8.51, 31.56], [7.21, 1.46, 41.37], [4.13, 2.48, 41.37], [6.18, 3.51, 38.9], [5.15, 0.44, 39.03], [7.21, 1.46, 36.64], [4.13, 2.48, 36.64], [6.18, 3.46, 34.32], [5.17, 0.42, 34.33], [7.05, 1.42, 31.9], [4.06, 2.74, 31.84], [6.28, 3.76, 29.47], [5.58, 0.32, 29.43], [9.25, 7.6, 41.37], [6.18, 8.62, 41.37], [8.23, 9.65, 38.9], [7.2, 6.58, 39.03], [9.25, 7.6, 36.64], [6.18, 8.63, 36.64], [8.28, 9.68, 34.32], [7.13, 6.57, 34.47], [8.75, 7.2, 32.04], [6.15, 8.71, 32.14], [8.7, 9.37, 29.87], [6.43, 7.08, 29.62], [5.16, 5.55, 41.37], [2.09, 6.58, 41.37], [4.13, 7.6, 38.9], [3.11, 4.53, 39.03], [5.16, 5.56, 36.64], [2.09, 6.58, 36.64], [4.05, 7.6, 34.27], [3.12, 4.49, 34.36], [5.33, 5.6, 31.97], [2.47, 6.08, 31.69], [3.51, 7.69, 28.21], [2.65, 4.38, 29.13]], "relaxed_positions_A": [[3.49, 2.33, 6.63], [5.06, 0.03, 6.67], [4.61, 1.43, 7.33], [4.05, 5.01, 7.78], [1.18, 4.82, 7.9], [3.74, 0.78, 8.64], [1.82, 2.1, 8.15], [3.84, 8.92, 7.9], [5.82, 2.28, 8.09], [2.65, 5.07, 8.58], [5.63, 8.19, 8.54], [9.8, 1.55, 8.53], [9.57, 5.41, 9.27], [5.77, 4.24, 8.89], [7.5, 6.41, 9.22], [8.19, 3.72, 8.89], [2.71, 3.66, 9.53], [2.65, 6.43, 9.45], [9.01, 2.44, 9.57], [6.51, 7.58, 9.74], [1.73, 1.22, 10.33], [3.14, 9.02, 10.16], [7.3, 8.87, 10.43], [8.12, 1.49, 10.56], [9.4, 9.43, 10.64], [5.98, 0.85, 10.58], [10.0, 3.43, 10.55], [5.53, 6.95, 10.91], [2.54, 0.01, 11.04], [5.63, 3.02, 11.02], [9.67, 7.29, 11.07], [1.87, 3.36, 11.54], [3.34, 6.97, 11.37], [3.84, 4.78, 11.81], [1.18, 5.47, 11.68], [1.36, 9.54, 11.96], [3.79, 0.63, 11.91], [0.01, 6.4, 12.31], [5.08, 3.88, 12.31], [8.9, 9.62, 12.69], [6.46, 0.61, 12.69], [9.02, 5.5, 12.92], [6.34, 4.73, 12.92], [6.85, 6.85, 13.13], [8.51, 3.39, 13.13], [0.61, 7.29, 13.52], [4.51, 2.95, 13.52], [7.68, 0.0, 13.58], [0.39, 3.17, 13.65], [4.73, 7.06, 13.65], [4.29, 0.83, 14.04], [0.83, 9.41, 14.04], [2.17, 1.34, 14.25], [2.95, 8.9, 14.25], [7.06, 9.02, 14.48], [8.29, 1.22, 14.48], [3.84, 7.68, 14.86], [1.28, 2.56, 14.86], [7.06, 6.34, 15.25], [8.29, 3.9, 15.25], [2.17, 3.78, 15.48], [2.95, 6.46, 15.48], [4.29, 4.29, 15.69], [0.83, 5.95, 15.69], [4.73, 8.29, 16.08], [0.39, 1.95, 16.08], [7.68, 5.12, 16.14], [0.61, 8.06, 16.21], [4.51, 2.17, 16.21], [6.85, 8.51, 16.6], [8.51, 1.73, 16.6], [9.02, 9.85, 16.81], [6.34, 0.39, 16.81], [6.46, 4.51, 17.04], [8.9, 5.73, 17.04], [5.12, 1.28, 17.42], [10.24, 8.96, 17.42], [3.78, 4.51, 17.81], [1.34, 5.73, 17.81], [3.9, 0.39, 18.04], [1.22, 9.85, 18.04], [1.73, 1.73, 18.25], [3.39, 8.51, 18.25], [5.73, 2.17, 18.64], [9.62, 8.06, 18.64], [2.56, 5.12, 18.7], [5.5, 8.29, 18.77], [9.85, 1.95, 18.77], [9.41, 5.95, 19.15], [5.95, 4.29, 19.15], [7.29, 6.46, 19.37], [8.06, 3.78, 19.37], [1.95, 3.9, 19.6], [3.17, 6.34, 19.6], [8.96, 2.56, 19.98], [6.4, 7.68, 19.98], [1.95, 1.22, 20.37], [3.17, 9.02, 20.37], [7.29, 8.9, 20.6], [8.06, 1.34, 20.6], [9.41, 9.41, 20.81], [5.95, 0.83, 20.81], [9.85, 3.17, 21.2], [5.5, 7.06, 21.2], [2.56, 0.0, 21.26], [5.73, 2.95, 21.33], [9.62, 7.29, 21.33], [1.73, 3.39, 21.71], [3.39, 6.85, 21.71], [3.9, 4.73, 21.93], [1.22, 5.5, 21.93], [1.32, 9.68, 22.14], [3.77, 0.6, 22.18], [0.03, 6.46, 22.55], [5.13, 3.85, 22.55], [8.88, 9.47, 22.94], [6.48, 0.64, 22.9], [9.18, 5.66, 23.45], [6.4, 4.73, 23.08], [6.85, 6.75, 23.46], [8.4, 3.13, 23.71], [0.91, 7.39, 23.57], [4.56, 2.96, 23.76], [7.68, 10.21, 23.78], [0.24, 3.33, 24.35], [4.69, 6.95, 24.04], [4.27, 0.95, 24.24], [0.84, 9.44, 24.24], [2.17, 1.53, 24.42], [3.04, 8.98, 24.52], [6.92, 9.03, 24.64], [8.38, 1.13, 24.65], [3.83, 7.72, 25.17], [1.31, 2.56, 25.35], [7.15, 6.33, 25.7], [7.73, 3.72, 25.63], [2.08, 3.86, 25.97], [2.77, 6.8, 26.06], [3.99, 2.62, 27.72], [0.86, 5.6, 25.35], [4.74, 8.2, 26.5], [0.64, 1.69, 26.54], [7.85, 5.07, 26.46], [-0.25, 8.11, 26.06], [6.93, 8.51, 26.74], [6.8, 1.34, 27.51], [9.74, 9.62, 28.3], [7.37, 4.96, 28.05], [9.44, 5.38, 26.84], [0.36, 8.49, 27.47], [1.85, 9.24, 27.46], [10.97, 7.17, 28.39], [1.2, 3.8, 41.28], [8.36, 4.83, 41.28], [0.17, 5.85, 38.81], [9.38, 2.78, 38.94], [1.2, 3.81, 36.55], [8.36, 4.83, 36.55], [0.14, 5.89, 34.31], [9.36, 2.82, 34.26], [1.2, 3.84, 31.95], [8.32, 4.77, 31.98], [9.38, 5.76, 28.94], [9.47, 2.78, 29.9], [3.24, 9.95, 41.28], [0.17, 0.73, 41.28], [2.22, 1.76, 38.81], [1.19, 8.93, 38.94], [3.24, 9.95, 36.55], [0.17, 0.74, 36.55], [2.24, 1.76, 34.35], [1.2, 8.91, 34.21], [3.36, 10.08, 32.04], [10.47, 0.92, 32.05], [1.25, 0.93, 28.28], [1.09, 8.62, 30.64], [7.34, 1.76, 41.28], [4.27, 2.78, 41.28], [6.31, 3.8, 38.81], [5.29, 0.74, 38.94], [7.34, 1.76, 36.55], [4.27, 2.78, 36.55], [6.3, 3.82, 34.32], [5.32, 0.78, 34.34], [7.22, 1.8, 32.0], [4.2, 2.81, 31.88], [6.45, 3.8, 29.55], [4.92, -0.07, 29.49], [9.39, 7.9, 41.28], [6.32, 8.92, 41.28], [8.36, 9.95, 38.81], [7.34, 6.88, 38.94], [9.39, 7.9, 36.55], [6.32, 8.93, 36.55], [8.4, 9.96, 34.28], [7.28, 6.85, 34.31], [8.99, 7.66, 31.92], [6.24, 9.04, 32.13], [8.41, 10.03, 29.91], [6.46, 7.35, 29.73], [5.29, 5.85, 41.28], [2.22, 6.88, 41.28], [4.27, 7.9, 38.81], [3.24, 4.83, 38.94], [5.29, 5.85, 36.55], [2.22, 6.88, 36.55], [4.27, 7.9, 34.34], [3.24, 4.77, 34.34], [5.3, 5.85, 31.95], [2.4, 6.65, 32.09], [3.17, 7.6, 28.0], [3.09, 4.77, 29.69]], "largest_force_eV_per_A": 0.043}, "notes_on_the_results": {"warnings": ["Bi₄Si₃O₁₂'s bare levels, and so the dipole, are those of its partly filled plane, and may be far from a real surface's. So may the line-up, where the crystals hardly bond.", "The joined cell has rearranged, moving an atom of Bi in Bi₄Si₃O₁₂ by 2.5 Å and an atom of Tm in TmIn₃ by 2.1 Å, and another search could end elsewhere.", "The crystals have begun to react or mix, and the values include that. These atoms have lost at least half of their shortest bonds to their own crystal, and are bonded to the other: 2 Bi of Bi₄Si₃O₁₂ (from O to In) and 2 Tm of TmIn₃ (from In to O).", "Alone, the slab of Bi₄Si₃O₁₂ has rearranged, moving an atom of O by 1.8 Å. Its bare levels are that slab's, and the work is measured against it.", "The comparison with measurements had no search of the whole zone, and took every spin–orbit shift from r²SCAN, so it doesn't test how the edges of Bi₄Si₃O₁₂ are found here."]}, "run_times": ["structure search with the learned potential PET-MAD and D3 (212 atoms): 1,168 s on 16 vCPUs (AMD EPYC).", "r²SCAN+rVV10 potentials and edges of a bulk crystal in our DFT code (38 atoms): 25 s on 16 vCPUs (AMD EPYC).", "HSE06 band edges of a bulk crystal in our DFT code (38 atoms): 42 s on 60 vCPUs (AMD EPYC).", "r²SCAN+rVV10 relaxation of a slab in our DFT code, 5 runs (60 to 212 atoms): 66 to 3,145 s each on 16 vCPUs (Intel Xeon).", "r²SCAN+rVV10 single point of a slab in our DFT code, 2 runs (212 atoms): 480 to 851 s each on 60 vCPUs (AMD EPYC, Intel Xeon).", "r²SCAN+rVV10 single point of a slab in our DFT code, 3 runs (60 to 152 atoms): 36 to 253 s each on 16 vCPUs (Intel Xeon).", "HSE06 band edges of Bi₄Si₃O₁₂, at listed points and over the zone, in our DFT code (38 atoms): 83 s on 16 vCPUs (Intel Xeon).", "HSE06 band edges of Bi₄Si₃O₁₂ over the zone, without and with spin–orbit coupling, each started from r²SCAN, in our DFT code (38 atoms): 3,776 s on 16 vCPUs (Intel Xeon)."]}